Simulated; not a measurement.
{"material": "Fm-3m ZrO₂(110) on Pnma BaI₂(100)", "family": "junctions of semiconductors and insulators", "design": {"substrate": "BaI2", "film": "ZrO2 Fm-3m", "fit": 1}, "method": "One abrupt interface between two stoichiometric slabs in vacuum, at 0 K, with the film strained to the substrate. Indices are on the axes of each space group's standard setting. Each crystal was relaxed beforehand in r²SCAN+rVV10 in VASP. The learned potential PET-MAD ranked its faces and endings, and with D3 chose the arrangement, and but for magnetic metals and some other magnets set the film's thinning and inner displacements and each slab's far face, which DFT holds as they are. r²SCAN+rVV10 in our DFT code (PAW, 480 eV, dipole correction) relaxed up to 6 Å on each side of the interface, and the same atoms of each slab alone, for up to three pairs of endings. The values are those of the pair with the highest work of separation less the cost of its two cuts, which is the potential's less what the bare slabs gain in DFT. Band edges are those of the unstrained bulk crystals in HSE06, plus any spin–orbit shift from r²SCAN in VASP, lined up by the atoms' potentials in each slab's middle, and followed to the interface along any field there.", "check_against_measurements": {"summary": "The valence offsets were compared with published measurements on 103 pairs, whatever face was measured, and the conduction offsets on 40, many of them derived from measured gaps. They were 0.91 and 0.93 eV off (root mean square). Half of the valence offsets were within 0.38 eV, but 19 missed by over 1 eV, and the worst by 3.9 eV. Sorted afterwards, those with a face that is said to be made neutral by a partly filled plane, or with a warning of a field, did no better than predicting no change, and those with a gap of over 6 eV were about 1.2 eV off. The work and the dipole are unchecked. About a fifth of the library was added after this comparison: most of its magnets, ordered alloys and semimetals, every crystal of over 24 atoms, and those with Pr, Nd or a noble gas.", "properties": {"valence offset": {"bar": "missed, with a mean error in a change of 0.92 eV, against a bar of 0.35 and 1.76 for predicting no change", "least_change_taken_as_resolved": "0.95 eV"}, "conduction offset": {"bar": "missed, with a mean error in a change of 0.70 eV, against a bar of 0.35 and 1.42 for predicting no change", "least_change_taken_as_resolved": "0.95 eV"}}}, "known_limit": "Our DFT code often warns that a k-mesh, which is shifted off Γ, lacks the crystal's symmetry. For 107 bulk crystals with that warning, the HSE06 gaps were within 0.1 eV of VASP's. Its effect on the slabs is untested.", "warnings": ["Nothing tests how far the two crystals would react in time, or whether this interface could be grown. Other faces, endings or oxygen contents can give very different values."], "substrate": {"formula": "BaI2", "space_group": "Pnma", "lattice_lengths_A": [8.895, 5.285, 10.696], "face": "(100)", "cells_in_the_ending": 1, "outer_planes_before_relaxing": "I, I at 1.0 Å, Ba₂ at 2.0 Å, I at 2.9 Å", "on_the_relaxed_bare_face": "each element's outermost atom lies at a depth of 0.0 Å for I and 1.5 Å for Ba", "hse06_gap_eV": 3.9, "r2scan_rvv10_gap_without_spin_orbit_coupling_eV": 3.68, "spin_orbit_coupling_included": true, "bare_ionisation_energy_eV": 6.85, "bare_electron_affinity_eV": 2.95}, "film": {"formula": "ZrO2", "space_group": "Fm-3m", "lattice_lengths_A": [5.081, 5.081, 5.081], "face": "(110)", "cells_in_the_ending": 1, "outer_planes_before_relaxing": "ZrO₂, ZrO₂ at 1.8 Å", "on_the_relaxed_bare_face": "each element's outermost atom lies at a depth of 0.0 Å for O and 0.4 Å for Zr", "note": "The lattice lengths are the unstrained crystal's, and the bare levels the strained film's.", "hse06_gap_eV": 5.0, "r2scan_rvv10_gap_without_spin_orbit_coupling_eV": 3.89, "spin_orbit_coupling_included": true, "bare_ionisation_energy_eV": 7.09, "bare_electron_affinity_eV": 2.09}, "fit": "3 cells of ZrO₂(110) on 1 of BaI₂(100), with [001] along [010], in 56.5 Å² and 129 atoms; the film is strained by +4.0% and −0.8% in the plane and −0.2% along its normal", "values": {"valence_offset_eV": -0.05, "conduction_offset_eV": 1.05, "work_of_separation_J_per_m2": 0.39, "shortest_distance_across_A": 3.07, "interface_dipole_eV": 0.19, "alignment": "between types I and II, as the two valence edges are nearly level"}, "standard_errors": {}, "definitions": {"valence_offset_eV": "The film's valence edge less the substrate's.", "conduction_offset_eV": "The film's conduction edge less the substrate's.", "work_of_separation_J_per_m2": "The energy to part the interface into two relaxed slabs, with the film still strained.", "shortest_distance_across_A": "The shortest distance between an atom of the substrate and one of the film.", "interface_dipole_eV": "How far joining raises the film's levels against the substrate's, from where a common vacuum level puts them."}, "search": ["the learned potential PET-MAD, with D3's dispersion, relaxed 32 placings of 2 pairs of endings, and has a work of separation of 0.44 J/m² for this one", "BaI₂ ends, before relaxing and in one cell of its face, in I, I at 1.0 Å, Ba₂ at 2.0 Å, I at 2.9 Å", "ZrO₂ ends, before relaxing and in one cell of its face, in ZrO₂, ZrO₂ at 1.8 Å"], "other_endings": ["in the same DFT with BaI₂ ending in I, I at 1.5 Å, Ba₂ at 2.5 Å, which ranks 0.14 J/m² behind: valence offset +0.61 eV, conduction offset +1.71 eV, dipole +0.45 eV and work of separation 0.24 J/m², with a bare ionisation energy of 7.25 eV for BaI₂ and Zr–I nearest across (its joined cell's furthest atom, of I, moved 0.71 Å)"], "bonding": "shortest distance across 3.07 Å (Zr–I, the film's atom first); contacts within 1.17 times their covalent radii and 0.7 Å of both atoms' shortest: Zr–I 3.5 per nm² at 3.07–3.20 Å", "structure": {"cell_A": [[5.285, 0.0, 0.0], [0.0, 10.696, 0.0], [0.0, 0.0, 56.0]], "symbols": "I I Ba Ba I I I I Ba Ba I I I I Ba Ba I I I I Ba Ba I I I I Ba Ba I I Zr O O Zr O O Zr O O Zr O O Zr O O Zr O O Zr O O Zr O O Zr O O Zr O O Zr O O Zr O O Zr O O Zr O O Zr O O Zr O O Zr O O Zr O O Zr O O Zr O O Zr O O Zr O O Zr O O Zr O O Zr O O Zr O O Zr O O Zr O O Zr O O Zr O O Zr O O Zr O O Zr O O", "substrate_atoms": 30, "positions_from_the_learned_potential_A": [[1.31, 3.27, 7.01], [1.32, 9.8, 7.3], [1.32, 6.67, 8.84], [3.96, 1.34, 8.49], [3.97, 4.68, 9.66], [3.97, 8.88, 10.54], [1.32, 1.71, 11.11], [1.32, 6.1, 12.21], [1.32, 9.42, 13.14], [3.96, 4.07, 13.18], [3.96, 0.75, 14.11], [3.96, 7.14, 15.15], [1.32, 3.55, 15.62], [1.32, 9.95, 16.66], [1.32, 6.63, 17.59], [3.96, 1.28, 17.62], [3.96, 4.6, 18.56], [3.96, 8.9, 19.59], [1.32, 1.8, 20.07], [1.32, 6.1, 21.11], [1.32, 9.42, 22.04], [3.96, 4.07, 22.07], [3.96, 0.75, 23.0], [3.96, 7.05, 24.11], [1.32, 3.52, 24.73], [1.32, 10.06, 25.54], [1.33, 6.67, 26.69], [3.96, 1.36, 26.38], [3.96, 4.55, 27.78], [3.97, 8.65, 27.92], [3.68, 1.2, 48.61], [5.01, 2.99, 48.92], [2.54, 2.99, 48.99], [1.1, 2.99, 47.41], [2.25, 1.2, 47.16], [4.96, 1.21, 47.05], [4.35, 1.2, 45.05], [0.66, 2.99, 45.28], [3.34, 2.99, 45.12], [1.66, 2.99, 43.4], [2.98, 1.21, 43.4], [0.34, 1.21, 43.4], [4.3, 1.21, 41.61], [0.34, 2.99, 41.61], [2.98, 2.99, 41.6], [1.66, 2.99, 39.81], [2.98, 1.21, 39.81], [0.34, 1.21, 39.81], [4.3, 1.21, 38.02], [0.34, 2.99, 38.02], [2.98, 2.99, 38.02], [1.66, 2.99, 36.23], [2.98, 1.21, 36.23], [0.34, 1.21, 36.23], [4.34, 1.21, 34.58], [0.67, 3.01, 34.36], [3.34, 2.99, 34.51], [1.13, 2.98, 32.23], [2.29, 1.21, 32.55], [5.02, 1.22, 32.63], [3.72, 1.2, 31.09], [5.06, 2.93, 30.71], [2.57, 2.94, 30.65], [3.68, 4.77, 48.61], [5.01, 6.55, 48.92], [2.54, 6.55, 48.99], [1.1, 6.55, 47.41], [2.25, 4.77, 47.16], [4.96, 4.77, 47.05], [4.35, 4.77, 45.05], [0.66, 6.55, 45.28], [3.34, 6.55, 45.12], [1.66, 6.55, 43.4], [2.98, 4.77, 43.4], [0.34, 4.77, 43.4], [4.3, 4.77, 41.61], [0.34, 6.55, 41.61], [2.98, 6.55, 41.6], [1.66, 6.55, 39.81], [2.98, 4.77, 39.81], [0.34, 4.77, 39.81], [4.3, 4.77, 38.02], [0.34, 6.55, 38.02], [2.98, 6.55, 38.02], [1.66, 6.55, 36.23], [2.98, 4.77, 36.23], [0.34, 4.77, 36.23], [4.36, 4.77, 34.56], [0.66, 6.55, 34.34], [3.34, 6.55, 34.49], [1.13, 6.55, 32.21], [2.27, 4.77, 32.42], [4.97, 4.75, 32.55], [3.71, 4.76, 30.95], [5.06, 6.55, 30.7], [2.57, 6.54, 30.61], [3.68, 8.34, 48.61], [5.01, 10.12, 48.92], [2.54, 10.12, 48.99], [1.1, 10.12, 47.41], [2.25, 8.33, 47.16], [4.96, 8.34, 47.05], [4.35, 8.34, 45.05], [0.66, 10.12, 45.28], [3.34, 10.12, 45.12], [1.66, 10.12, 43.4], [2.98, 8.34, 43.4], [0.34, 8.34, 43.4], [4.3, 8.34, 41.61], [0.34, 10.12, 41.61], [2.98, 10.12, 41.6], [1.66, 10.12, 39.81], [2.98, 8.34, 39.81], [0.34, 8.34, 39.81], [4.3, 8.34, 38.02], [0.34, 10.12, 38.02], [2.98, 10.12, 38.02], [1.66, 10.12, 36.23], [2.98, 8.34, 36.23], [0.34, 8.34, 36.23], [4.36, 8.33, 34.56], [0.67, 10.1, 34.37], [3.35, 10.11, 34.5], [1.14, 10.12, 32.25], [2.27, 8.33, 32.42], [4.98, 8.34, 32.55], [3.72, 8.34, 30.96], [5.06, 10.18, 30.74], [2.57, 10.16, 30.67]], "relaxed_positions_A": [[1.31, 3.27, 7.01], [1.32, 9.8, 7.3], [1.32, 6.67, 8.84], [3.96, 1.34, 8.49], [3.97, 4.68, 9.66], [3.97, 8.88, 10.54], [1.32, 1.71, 11.11], [1.32, 6.1, 12.21], [1.32, 9.42, 13.14], [3.96, 4.07, 13.18], [3.96, 0.75, 14.11], [3.96, 7.14, 15.15], [1.32, 3.55, 15.62], [1.32, 9.95, 16.66], [1.32, 6.63, 17.59], [3.96, 1.28, 17.62], [3.96, 4.6, 18.56], [3.96, 8.9, 19.59], [1.32, 1.8, 20.07], [1.32, 6.1, 21.11], [1.32, 9.42, 22.04], [3.96, 4.07, 22.07], [3.96, 0.75, 23.0], [3.96, 7.07, 24.1], [1.32, 3.55, 24.68], [1.33, 10.04, 25.53], [1.33, 6.68, 26.95], [3.97, 1.33, 26.35], [3.96, 4.49, 27.77], [3.97, 8.7, 27.93], [3.66, 1.2, 48.6], [5.0, 2.99, 48.9], [2.53, 2.99, 48.97], [1.08, 2.98, 47.39], [2.23, 1.2, 47.15], [4.94, 1.2, 47.04], [4.33, 1.2, 45.03], [0.64, 2.99, 45.26], [3.32, 2.99, 45.11], [1.64, 2.99, 43.38], [2.97, 1.2, 43.38], [0.32, 1.2, 43.38], [4.29, 1.2, 41.59], [0.32, 2.99, 41.59], [2.96, 2.99, 41.59], [1.64, 2.99, 39.8], [2.97, 1.2, 39.8], [0.32, 1.2, 39.8], [4.29, 1.2, 38.0], [0.32, 2.99, 38.0], [2.96, 2.99, 38.0], [1.64, 2.99, 36.21], [2.97, 1.2, 36.21], [0.32, 1.2, 36.21], [4.33, 1.21, 34.56], [0.66, 3.01, 34.35], [3.34, 2.99, 34.48], [1.14, 2.99, 32.23], [2.32, 1.21, 32.55], [5.05, 1.22, 32.6], [3.72, 1.2, 31.08], [5.05, 2.95, 30.72], [2.55, 2.94, 30.64], [3.66, 4.77, 48.6], [5.0, 6.55, 48.9], [2.53, 6.55, 48.97], [1.08, 6.55, 47.39], [2.23, 4.77, 47.15], [4.94, 4.77, 47.04], [4.33, 4.77, 45.03], [0.64, 6.55, 45.26], [3.32, 6.55, 45.11], [1.64, 6.55, 43.38], [2.97, 4.77, 43.38], [0.32, 4.77, 43.38], [4.29, 4.77, 41.59], [0.32, 6.55, 41.59], [2.96, 6.55, 41.59], [1.64, 6.55, 39.8], [2.97, 4.77, 39.8], [0.32, 4.77, 39.8], [4.29, 4.77, 38.0], [0.32, 6.55, 38.0], [2.96, 6.55, 38.0], [1.64, 6.55, 36.21], [2.97, 4.77, 36.21], [0.32, 4.77, 36.21], [4.35, 4.77, 34.54], [0.66, 6.55, 34.33], [3.33, 6.55, 34.47], [1.13, 6.55, 32.2], [2.3, 4.78, 32.43], [5.01, 4.77, 32.53], [3.72, 4.76, 30.95], [5.05, 6.55, 30.67], [2.55, 6.55, 30.57], [3.66, 8.33, 48.6], [5.0, 10.12, 48.9], [2.53, 10.12, 48.97], [1.08, 10.12, 47.39], [2.23, 8.33, 47.15], [4.94, 8.33, 47.04], [4.33, 8.33, 45.03], [0.64, 10.12, 45.26], [3.32, 10.12, 45.11], [1.64, 10.12, 43.38], [2.97, 8.34, 43.38], [0.32, 8.33, 43.38], [4.29, 8.34, 41.59], [0.32, 10.12, 41.59], [2.96, 10.12, 41.59], [1.64, 10.12, 39.8], [2.97, 8.34, 39.8], [0.32, 8.33, 39.8], [4.29, 8.34, 38.0], [0.32, 10.12, 38.0], [2.96, 10.12, 38.0], [1.64, 10.12, 36.21], [2.97, 8.34, 36.21], [0.32, 8.33, 36.21], [4.35, 8.33, 34.54], [0.66, 10.1, 34.35], [3.33, 10.11, 34.47], [1.14, 10.12, 32.25], [2.3, 8.32, 32.44], [5.01, 8.32, 32.54], [3.72, 8.34, 30.97], [5.05, 10.16, 30.75], [2.56, 10.16, 30.67]], "largest_force_eV_per_A": 0.051}, "run_times": ["structure search with the learned potential PET-MAD and D3 (129 atoms): 332 s on 16 vCPUs (Intel Xeon).", "r²SCAN+rVV10 potentials and edges of a bulk crystal in our DFT code, 2 runs (3 to 12 atoms): 3 to 6 s each on 16 vCPUs (AMD EPYC).", "HSE06 band edges of a bulk crystal in our DFT code, 2 runs (3 to 12 atoms): 7 to 20 s each on 16 vCPUs (AMD EPYC, Intel Xeon).", "r²SCAN+rVV10 relaxation of a slab in our DFT code, 5 runs (30 to 129 atoms): 73 to 762 s each on 16 vCPUs (Intel Xeon).", "r²SCAN+rVV10 single point of a slab in our DFT code, 5 runs (30 to 129 atoms): 17 to 157 s each on 16 vCPUs (AMD EPYC, Intel Xeon)."]}